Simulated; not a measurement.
{"formula": "ScHf3Pd4", "space_group": "Pm", "property": "Bader charges", "method": {"name": "r²SCAN, with Bader's analysis of the density", "program": "our DFT code", "known_error": "In our tests on over 100 crystals, our DFT code's and VASP's mean charges of an element differed by 0.01 e in the median, and by about 0.3 e at most, in perchlorates, where our DFT code's match a calculation with all the electrons."}, "notes": ["A Bader charge is not an oxidation state: in a salt it's usually smaller, and in an alloy it also counts how the atoms share the space.", "Our own script averages the atoms' charges, and gives any maximum of the density on a bond between two like atoms of a non-metal or metalloid to those atoms.", "Electrons between the atoms, as in an electride, count as an atom's unless the density has a maximum there.", "The values leave out spin–orbit coupling."], "structure": {"cell": {"a": 5.241, "b": 4.46, "c": 6.356, "beta": 90.47}, "sites": [["Sc", "1a", 0, 0, 0], ["Hf", "1a", 0.2036, 0, 0.499], ["Hf", "1b", 0.4996, 0.5, 0.1372], ["Hf", "1b", 0.6976, 0.5, 0.634], ["Pd", "1a", 0.5064, 0, 0.8613], ["Pd", "1a", 0.6891, 0, 0.3574], ["Pd", "1b", 0.0121, 0.5, 0.2842], ["Pd", "1b", 0.1899, 0.5, 0.7716]], "relaxed_in": "r²SCAN", "starting_structure": "a guess, made by putting other elements into another crystal's structure, and relaxing or resizing it with learned potentials"}, "values": {"mean_charges_e": {"Sc": 1.61, "Hf": 1.64, "Pd": -1.63}, "mean_basin_volumes_Å3": {"Sc": 11.0, "Hf": 14.7, "Pd": 23.3}}, "ground_state": {"method": "r²SCAN", "program": "our DFT code", "energy_above_hull_meV_per_atom": 19, "magnetic_order": "none"}, "run_times": {"this_property": ["Our DFT code, r²SCAN single point with Bader charges (8 atoms, 588 k-points): 25 s on 16 vCPUs (AMD EPYC)."]}}